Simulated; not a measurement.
{"formula": "Fr5H3I2", "space_group": "C2/m", "property": "Bader charges", "method": {"name": "r²SCAN+rVV10, with Bader's analysis of the density", "program": "our DFT code", "known_error": "In our tests on over 100 crystals, our DFT code's and VASP's mean charges of an element differed by 0.01 e in the median, and by about 0.3 e at most, in perchlorates, where our DFT code's match a calculation with all the electrons."}, "notes": ["A Bader charge is not an oxidation state: in a salt it's usually smaller, and in an alloy it also counts how the atoms share the space.", "Our own script averages the atoms' charges, and gives any maximum of the density on a bond between two like atoms of a non-metal or metalloid to those atoms.", "The values leave out spin–orbit coupling.", "The remaining notes are on the crystal's structure and ground state.", "Nearly all the compounds of Fr from which the hull is built are copies of like elements' compounds, so a missing competing phase is likelier than usual.", "The gap in r²SCAN+rVV10 is typically 20 to 30% too narrow, by our tests."], "structure": {"cell": {"a": 17.253, "b": 5.032, "c": 12.265, "beta": 124.65}, "sites": [["Fr", "2a", 0, 0, 0], ["Fr", "4i", 0.0725, 0, 0.4073], ["Fr", "4i", 0.3105, 0, 0.1801], ["H", "2d", 0, 0.5, 0.5], ["H", "4i", 0.1173, 0, 0.8792], ["I", "4i", 0.3256, 0, 0.7288]], "relaxed_in": "r²SCAN+rVV10", "starting_structure": "a guess, made by putting other elements into another crystal's structure, with its cell estimated from like compounds, by learned potentials and a fit to DFT's volumes"}, "values": {"mean_charges_e": {"Fr": 0.78, "H": -0.76, "I": -0.82}, "mean_basin_volumes_Å3": {"Fr": 47.4, "H": 21.5, "I": 60.9}}, "ground_state": {"method": "r²SCAN+rVV10", "program": "our DFT code", "energy_above_hull_meV_per_atom": 37, "magnetic_order": "none"}, "notes_on_the_results": {"notes": ["The basins leave out 3% of the cell, where the density is under 0.001 electrons per bohr³."]}, "run_times": {"this_property": ["Our DFT code, r²SCAN+rVV10 single point with Bader charges (10 atoms, 108 k-points): 26 s on 16 vCPUs (Intel Xeon)."]}}